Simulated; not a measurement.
{"series": "Wet etching by HO₂⁻, as an oxidant, with 3 further water molecules: Ge–H, with F or GeH₃ on the centre", "what_changes": "the number of GeH₃ groups on the centre", "about": "These values are gathered from the members' own records, and the series may have further members that aren't given here. A pair of members is compared in the methods that have both. The methods disagree on it if two put it in opposite orders, each by more than any stated margin, and it's otherwise too close to tell if one is within that margin. Signs are counted likewise. A percentage is null where the mean size is within the margin. Agreement between methods doesn't show that they're right.", "quantities": [{"quantity": "the free-energy barrier at 25 °C, in kJ/mol, as the largest rise from the separate reactants, their complex or an intermediate", "methods_and_checks": ["Each cluster is a free molecule, whose name gives the bond that breaks after a dash, or as atoms 1 and 2 of its SMILES, and one step's rate isn't a film's etch rate. The functionals' values are def2-TZVPD single points by PySCF 2.15.1, in SMD water unless another continuum is named, on B3LYP-D4's structures, which a learned potential proposed, and with B3LYP-D4's vibrations. Any CCSD(T) is Psi4 1.11's DLPNO, with MP2's correction to the basis limit and ωB97M-V's solvation. The separate reactants are the cluster alone, and the etchant with its waters, each at 1 mol/L but for water, which is pure. Every method's barrier is along the path whose top is the lowest found by ωB97M-V, though it may start from a minimum beside that path, and every method's highest free energy is on that same path, which needn't be the lowest by the other methods. These calculations missed their check against measurements. ωB97M-V's barriers are 13 kJ/mol (17%) off on average for molecules in water, and order 49 of 53 clearly different pairs rightly, but its differences are about as far off as the measured ones are large. Against films' etch rates it's 27 kJ/mol (30%) off for Si, Ge and their compounds, and 44 (54%) too low for metals' oxides. It orders only 24 of 35 clear pairs of films rightly, and wrongly makes nitride faster than silica in dilute HF, and Ge slower than Si in H₂O₂.", "In our oxidations by peroxides, ωB97M-V is on average 14 kJ/mol (about 12% of the barrier) above CCSD(T) at 100 highest saddles whose O–O is over 1.7 Å, by up to 49, but on average level with it at 292 shorter ones. So a barrier with a long O–O is probably too high, and its choice between two mechanisms with unlike O–O lengths is unreliable.", "The products' complex is the lowest oxidised form that was found, which may lie further steps beyond the last saddle."], "members": [{"member": "GeF₃–H", "note": "Oxidation in several steps.", "ωB97M-V": 112.8, "PBE0-D3(BJ)": 103.7, "r²SCAN-D4": 69.3, "LC-ωPBE-D3(BJ)": 133.9, "CCSD(T)": 119.5, "ωB97M-V in C-PCM": 114.6}, {"member": "Ge(GeH₃)F₂–H", "note": "Oxidation in several steps.", "ωB97M-V": 124.8, "PBE0-D3(BJ)": 103.7, "LC-ωPBE-D3(BJ)": 147.1, "ωB97M-V in C-PCM": 127.4}, {"member": "Ge(GeH₃)₂F–H", "note": "Oxidation in several steps.", "ωB97M-V": 121.4, "PBE0-D3(BJ)": 103.7, "r²SCAN-D4": 69.1, "LC-ωPBE-D3(BJ)": 148.1, "ωB97M-V in C-PCM": 123.3}, {"member": "Ge(GeH₃)₃–H", "note": "Oxidation in one step.", "ωB97M-V": 141.0, "PBE0-D3(BJ)": 116.1, "r²SCAN-D4": 80.6, "LC-ωPBE-D3(BJ)": 166.3, "ωB97M-V in C-PCM": 148.2}]}, {"quantity": "the path's highest free energy above the separate reactants at 25 °C, in kJ/mol", "methods_and_checks": ["Each cluster is a free molecule, whose name gives the bond that breaks after a dash, or as atoms 1 and 2 of its SMILES, and one step's rate isn't a film's etch rate. The functionals' values are def2-TZVPD single points by PySCF 2.15.1, in SMD water unless another continuum is named, on B3LYP-D4's structures, which a learned potential proposed, and with B3LYP-D4's vibrations. Any CCSD(T) is Psi4 1.11's DLPNO, with MP2's correction to the basis limit and ωB97M-V's solvation. The separate reactants are the cluster alone, and the etchant with its waters, each at 1 mol/L but for water, which is pure. Every method's barrier is along the path whose top is the lowest found by ωB97M-V, though it may start from a minimum beside that path, and every method's highest free energy is on that same path, which needn't be the lowest by the other methods. These calculations missed their check against measurements. ωB97M-V's barriers are 13 kJ/mol (17%) off on average for molecules in water, and order 49 of 53 clearly different pairs rightly, but its differences are about as far off as the measured ones are large. Against films' etch rates it's 27 kJ/mol (30%) off for Si, Ge and their compounds, and 44 (54%) too low for metals' oxides. It orders only 24 of 35 clear pairs of films rightly, and wrongly makes nitride faster than silica in dilute HF, and Ge slower than Si in H₂O₂.", "In our oxidations by peroxides, ωB97M-V is on average 14 kJ/mol (about 12% of the barrier) above CCSD(T) at 100 highest saddles whose O–O is over 1.7 Å, by up to 49, but on average level with it at 292 shorter ones. So a barrier with a long O–O is probably too high, and its choice between two mechanisms with unlike O–O lengths is unreliable.", "The products' complex is the lowest oxidised form that was found, which may lie further steps beyond the last saddle."], "members": [{"member": "GeF₃–H", "ωB97M-V": 48.2, "PBE0-D3(BJ)": 44.1, "r²SCAN-D4": 41.4, "LC-ωPBE-D3(BJ)": 74.2, "CCSD(T)": 65.3, "ωB97M-V in C-PCM": 54.0}, {"member": "Ge(GeH₃)F₂–H", "ωB97M-V": 99.2, "PBE0-D3(BJ)": 83.1, "LC-ωPBE-D3(BJ)": 126.1, "ωB97M-V in C-PCM": 86.1}, {"member": "Ge(GeH₃)₂F–H", "ωB97M-V": 121.4, "PBE0-D3(BJ)": 103.7, "r²SCAN-D4": 68.7, "LC-ωPBE-D3(BJ)": 148.1, "ωB97M-V in C-PCM": 113.6}, {"member": "Ge(GeH₃)₃–H", "ωB97M-V": 141.0, "PBE0-D3(BJ)": 116.1, "r²SCAN-D4": 80.6, "LC-ωPBE-D3(BJ)": 166.3, "ωB97M-V in C-PCM": 148.2}]}]}